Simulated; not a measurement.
{"formula": "FrCuPuTe3", "space_group": "Cmcm", "property": "Bader charges", "method": {"name": "r²SCAN+rVV10, with Bader's analysis of the density", "program": "our DFT code", "known_error": "In our tests on over 100 crystals, our DFT code's and VASP's mean charges of an element differed by 0.01 e in the median, and by about 0.3 e at most, in perchlorates, where our DFT code's match a calculation with all the electrons."}, "notes": ["Sites are numbered by element in the order of the structure's list, and are given only where an element's atoms differ by 0.05 e or more.", "A Bader charge is not an oxidation state: in a salt it's usually smaller, and in an alloy it also counts how the atoms share the space.", "Our own script averages the atoms' charges, and gives any maximum of the density on a bond between two like atoms of a non-metal or metalloid to those atoms.", "The values leave out spin–orbit coupling.", "The remaining notes are on the crystal's structure and ground state.", "Nearly all the compounds of Fr from which the hull is built are copies of like elements' compounds, so a missing competing phase is likelier than usual.", "A partly filled 5f shell has several states in r²SCAN, and a calculation can end in one that is up to 0.1 eV per atom above the lowest, with another gap and another ranking of the magnetic orders.", "Spin–orbit coupling, which is left out, splits the 5f bands of plutonium, and may change the band gap markedly.", "r²SCAN+rVV10 can choose the wrong magnetic order, or give one to a crystal that really has none."], "caution": "The crystal's structure or ground state is in some doubt; see the notes after the results.", "structure": {"cell": {"a": 4.383, "b": 16.986, "c": 11.443}, "sites": [["Fr", "4c", 0, 0.2582, 0.25], ["Cu", "4c", 0, 0.5344, 0.25], ["Pu", "4a", 0, 0, 0], ["Te", "4c", 0, 0.9444, 0.25], ["Te", "8f", 0, 0.3812, 0.5604]], "relaxed_in": "r²SCAN+rVV10", "starting_structure": "a guess, made by putting other elements into another crystal's structure, with its cell estimated from like compounds, by learned potentials and a fit to DFT's volumes"}, "values": {"mean_charges_e": {"Fr": 0.78, "Cu": 0.19, "Pu": 1.6, "Te": -0.86}, "charges_of_unlike_sites_e": {"Te1": -0.81, "Te2": -0.88}, "mean_basin_volumes_Å3": {"Fr": 43.2, "Cu": 16.5, "Pu": 21.6, "Te": 43.9}}, "ground_state": {"method": "r²SCAN+rVV10", "program": "our DFT code", "energy_above_hull_meV_per_atom": 0, "magnetic_order": "antiferromagnetic"}, "notes_on_the_results": {"notes": ["The remaining notes are on the crystal's structure and ground state.", "The ground state's moments on plutonium are the spins alone, without the orbital moments that spin–orbit coupling brings. The real moments on plutonium, and their order, may be quite different, or they may vanish.", "In r²SCAN+rVV10, a gap as narrow as this crystal's is often half the real one, or less."]}, "run_times": {"this_property": ["Our DFT code, r²SCAN+rVV10 single point with Bader charges (48 atoms, 48 k-points, spin-polarised): 25 min on 32 vCPUs (Intel Xeon)."]}}